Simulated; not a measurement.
{"property": "nucleation of a metal on a surface: a small cluster, flat against heaped", "metal": "Sb", "atoms": 2, "substrate": "Ru(0001), with a quarter layer of O in hcp hollows (2×2)", "series": ["Sb clusters on Ru(0001), with a quarter layer of O in hcp hollows (2×2), by the number of atoms", "Clusters of 2 atoms on Ru(0001), with a quarter layer of O in hcp hollows (2×2), by the metal", "Clusters of 2 Sb atoms, by the substrate"], "slab": "The slab was cut from the bulk crystal, with 4 atomic layers. The lowest 2 are held at the bulk's places. Its cell has 68 atoms.", "method": "Plane-wave PAW DFT, with a dipole correction, a 3×3 k-mesh and 0.15 eV of Gaussian smearing, from which the energies are extrapolated to none. r²SCAN+rVV10 (cutoff 570 eV) chose the structures. RPBE (510 eV) and PBEsol (510 eV) relaxed those again wherever they give a value, with no wider search. All are on r²SCAN+rVV10's lattice. In the DFT code each final energy had a search for lower electronic states with collinear spins, which doesn't try every magnetic order. There is no spin–orbit, zero-point or thermal term, and no vibrations were calculated. The free atom is in each method's lowest state, which needn't be the real atom's.", "search": "The learned potentials PET-MAD-S v1.6.0 and PET-OMat-S v1.0.0 (with D3) and a third one relaxed 350 random, grown and altered starts, and any that split or came within 4.3 Å of its periodic image was dropped. r²SCAN+rVV10 at 450 eV on a 2×2 k-mesh shifted off Γ began to relax 13 of their low structures, and went on with 6, of which 4 had the full settings. A potential also chose some of the relaxations' steps, but every structure here ends on DFT's own forces (at most 0.06 eV/Å, or 0.08 in the other relaxed methods).", "definitions": "A cluster is heaped if an atom sits on top of others, or stands over 1.2 Å above one and clearly further from the slab, so an upright one counts. Any other is called flat, and can be tilted, puckered or even three-dimensional. Either may be a saddle. One under which a bond of the slab has parted counts apart, as reacted. Reactions, alloying and defects weren't searched for. But for their difference, the energies are of the lower of flat and heaped, and a positive binding is a gain.", "known_errors": "This method missed our own marks against measurements. In r²SCAN+rVV10, dimers' binding on metals had a median error of 47% (0.09 eV; always guessing the measured median gives 34%), too strong in 6 of 14, with the right sign in 10 of 11 changes over 0.1 eV. Lone atoms' binding, nearly all on metals, had a median error of 26% (0.53 eV; always guessing the measured median gives 15%), too strong in 21 of 26, with the right sign in 48 of 62 changes over 0.1 eV. Whether the flat cluster of six is the lower gave the observed wetting in 50 of 59 pairs, and wrongly said 'wets' in 9 and 'does not wet' in 0, while guessing that metals alone are wetted gets 50. No nitride, silica or passivated face was among these. A search of twice the effort from another seed, on 25 random pairs of this sort, ended over 0.1 eV lower for 8 of 129 structures and as much higher for 1 (by at most 1.2 eV, or 11% of that one's binding against free atoms). It found 6 forms that the first hadn't, and missed 3. With a denser mesh (and a metal one layer thicker) or a wider sheet, the binding per atom of 12 clusters of four against free atoms moved by at most 0.09 eV (2%). Heaped less flat moved by at most 0.11 eV (10% of its mean size), but for one case whose new search missed the lowest heap, by 2.0 eV.", "doubts": ["Some of these results are doubtful; see the notes after them."], "energies_eV": {"heaped less flat, for the whole cluster (positive if flat is lower)": {"r²SCAN+rVV10": 3.01, "RPBE": 2.43, "PBEsol": 3.15}, "binding per atom, against lone adatoms": {"r²SCAN+rVV10": -0.14, "RPBE": -0.17, "PBEsol": -0.1}, "binding of the last atom, against a lone adatom": {"r²SCAN+rVV10": -0.27, "RPBE": -0.33, "PBEsol": -0.2}, "binding per atom, against free atoms": {"r²SCAN+rVV10": 3.99, "RPBE": 3.16, "PBEsol": 4.29}}, "agreement_on_the_sign": {"heaped less flat, for the whole cluster (positive if flat is lower)": "all 3 methods agree", "binding per atom, against lone adatoms": "all 3 methods agree"}, "reacted_over_the_lowest_intact_in_r²SCAN+rVV10_eV": -0.25, "structures_in_r²SCAN+rVV10": {"surface_cell_ang": [[10.79, 0.0], [-5.39, 9.34]], "flat": {"shape": "a line", "raised_atoms": 0, "distances_between_neighbours_ang": [3.11], "each_atom's_nearest_in_the_slab_ang": ["Ru 2.62, Ru 2.65, Ru 2.69, O 2.97", "Ru 2.62, Ru 2.65, Ru 2.69, O 2.97"], "heights_over_the_clean_slab's_highest_atom_but_H_ang": [1.05, 1.05], "largest_move_of_a_slab_atom_but_H_ang": 0.23, "bader_charge_e": 0.67, "atoms'_Hirshfeld_moments_muB": [0.0, 0.0], "moment_of_the_cell_muB": 0.0, "work_function_eV": 4.93, "binding_within_the_cluster_lifted_off_and_frozen_eV": 1.68, "binding_of_that_frozen_cluster_to_the_slab_eV": 6.31, "distance_to_its_periodic_image_ang": 7.7, "atoms_from_its_middle_ang": ["Sb 0.78 -1.35 0.00", "Sb -0.78 1.35 0.00"], "nearest_slab_atoms_ang": ["Ru -0.70 2.73 -2.23", "Ru 2.01 -1.97 -2.23", "Ru -2.03 0.34 -2.10", "Ru -0.72 -1.93 -2.10", "Ru 0.63 0.36 -2.07", "O -3.56 1.18 -1.01", "O -0.76 -3.67 -1.01", "O 2.19 1.26 -1.02"]}, "heaped": {"shape": "a line", "raised_atoms": 1, "distances_between_neighbours_ang": [2.63], "each_atom's_nearest_in_the_slab_ang": ["Ru 2.63, Ru 2.63, Ru 2.63", "O 4.80"], "heights_over_the_clean_slab's_highest_atom_but_H_ang": [1.04, 3.67], "largest_move_of_a_slab_atom_but_H_ang": 0.12, "bader_charge_e": 0.25, "atoms'_Hirshfeld_moments_muB": [-0.1, 1.3], "moment_of_the_cell_muB": 3.3, "work_function_eV": 4.64, "binding_within_the_cluster_lifted_off_and_frozen_eV": 2.68, "binding_of_that_frozen_cluster_to_the_slab_eV": 2.3, "distance_to_its_periodic_image_ang": 10.8, "atoms_from_its_middle_ang": ["Sb -0.04 -0.04 -1.31", "Sb 0.04 0.04 1.31"], "nearest_slab_atoms_ang": ["Ru -0.04 -1.57 -3.45", "Ru -1.37 0.73 -3.45", "Ru 1.29 0.73 -3.45", "O 2.76 1.58 -2.33", "O -2.84 1.58 -2.33", "O -0.04 -3.27 -2.33"]}, "reacted": {"shape": "a line", "distances_between_neighbours_ang": [3.16], "each_atom's_nearest_in_the_slab_ang": ["Ru 2.59, Ru 2.68, Ru 2.75", "Ru 2.63, Ru 2.66, Ru 2.71"], "heights_over_the_clean_slab's_highest_atom_but_H_ang": [1.01, 1.01], "slab_bonds_parted": {"O–Ru": 1}, "largest_move_of_a_slab_atom_but_H_ang": 1.67, "bader_charge_e": 0.56, "atoms'_Hirshfeld_moments_muB": [0.0, 0.0], "moment_of_the_cell_muB": 0.0, "work_function_eV": 5.07, "distance_to_its_periodic_image_ang": 7.9, "atoms_from_its_middle_ang": ["Sb -0.24 1.56 0.00", "Sb 0.24 -1.56 0.00"], "nearest_slab_atoms_ang": ["Ru -1.30 2.23 -2.26", "Ru 1.40 -2.39 -2.20", "Ru -0.02 -0.08 -2.19", "Ru 1.41 2.25 -2.01", "Ru -1.32 -2.37 -2.07", "O -1.34 -4.09 -0.98", "O 2.85 1.44 -0.79"]}}, "lone_adatom": {"binding_against_the_free_atom_eV": {"r²SCAN+rVV10": 4.13, "RPBE": 3.32, "PBEsol": 4.39}, "in_r²SCAN+rVV10": {"each_atom's_nearest_in_the_slab_ang": ["Ru 2.62, Ru 2.62, Ru 2.62"], "heights_over_the_clean_slab's_highest_atom_but_H_ang": [1.05], "largest_move_of_a_slab_atom_but_H_ang": 0.11, "bader_charge_e": 0.33, "atoms'_Hirshfeld_moments_muB": [0.0], "moment_of_the_cell_muB": 0.0, "work_function_eV": 5.06}}, "free_atom's_unpaired_electrons": {"r²SCAN+rVV10": 3.0, "RPBE": 3.0, "PBEsol": 3.0}, "clean_slab_in_r²SCAN+rVV10": {"work_function_eV": 5.3}, "notes_on_the_results": {"doubts": ["With 2 Sb a reacted structure lies lower in r²SCAN+rVV10, so the intact ones that the energies use are only metastable.", "The clean slab is magnetic in r²SCAN+rVV10, which may be an artefact, and the energies there include whatever of that magnetism the metal quenches."]}, "run_times": ["relaxations with a learned potential, and not DFT, 6 runs (69 to 70 atoms): 1 to 10 s each on one shared H100.", "search for a cluster's structures on the learned potential PET-MAD-S v1.6.0, 2 runs (69 to 70 atoms): 155 to 363 s each on 8 vCPUs (AMD EPYC).", "search for a cluster's structures on the learned potential PET-OMat-S v1.0.0, 2 runs (69 to 70 atoms): 87 to 187 s each on 8 vCPUs (AMD EPYC, Intel Xeon).", "r²SCAN+rVV10 points of a first look at a cluster, in the DFT code, 12 runs (69 to 70 atoms): 74 to 445 s each on 8 vCPUs (AMD EPYC, AMD EPYC 9755, Intel Xeon).", "r²SCAN+rVV10 points of a first look at a cluster (first steps chosen on PET-MAD-S v1.6.0, corrected to them), in the DFT code, 2 runs (70 atoms): 101 to 167 s each on 8 vCPUs (AMD EPYC 9755, Intel Xeon).", "r²SCAN+rVV10 points of a first look at a cluster (first steps chosen on PET-OMat-S v1.0.0, corrected to them), in the DFT code, 7 runs (69 to 70 atoms): 82 to 471 s each on 8 vCPUs (AMD EPYC, AMD EPYC 9755, Intel Xeon).", "r²SCAN+rVV10 points that relax a cluster (first steps chosen on PET-OMat-S v1.0.0, corrected to them), in the DFT code, 2 runs (70 atoms): 394 to 620 s each on 8 vCPUs (AMD EPYC, Intel Xeon).", "r²SCAN+rVV10 points that relax a cluster, with the search for lower states (first steps chosen on PET-MAD-S v1.6.0, corrected to them), in the DFT code, 2 runs (70 atoms): 2,467 to 4,889 s each on 16 vCPUs (AMD EPYC, Intel Xeon).", "r²SCAN+rVV10 points that relax a cluster, with the search for lower states (first steps chosen on PET-OMat-S v1.0.0, corrected to them), in the DFT code (70 atoms): 2,224 s on 16 vCPUs (Intel Xeon).", "r²SCAN+rVV10 points that relax a cluster, with the search for lower states, in the DFT code, 3 runs (69 to 70 atoms): 2,868 to 5,088 s each on 16 vCPUs (AMD EPYC, Intel Xeon).", "RPBE points that relax a cluster, with the search for lower states (first steps chosen on PET-OMat-S v1.0.0, corrected to them), in the DFT code (70 atoms): 596 s on 16 vCPUs (Intel Xeon).", "PBEsol points that relax a cluster, with the search for lower states (first steps chosen on PET-OMat-S v1.0.0, corrected to them), in the DFT code (70 atoms): 1,836 s on 16 vCPUs (Intel Xeon).", "r²SCAN+rVV10 single points of a cluster lifted off its slab, with the search for lower states, in the DFT code, 2 runs (2 atoms): 69 to 121 s each on 8 vCPUs (Intel Xeon).", "RPBE points that relax a cluster, with the search for lower states (first steps chosen on PET-MAD-S v1.6.0, corrected to them), in the DFT code (70 atoms): 639 s on 16 vCPUs (Intel Xeon).", "PBEsol points that relax a cluster, with the search for lower states (first steps chosen on PET-MAD-S v1.6.0, corrected to them), in the DFT code (70 atoms): 611 s on 16 vCPUs (AMD EPYC).", "r²SCAN+rVV10 relaxation of a clean slab (68 atoms): 922 s on 16 vCPUs (AMD EPYC).", "test of whether clusters break a slab's bonds, on the learned potential PET-MAD-S v1.6.0 (72 atoms): 138 s on 4 vCPUs (Intel Xeon).", "test of whether clusters break a slab's bonds, on the learned potential PET-OMat-S v1.0.0 (72 atoms): 110 s on 4 vCPUs (AMD EPYC).", "drawing of a cluster's random starts, 14 runs (69 to 74 atoms): 2 to 5 s each on 4 vCPUs (AMD EPYC, Intel Xeon).", "RPBE relaxation of a clean slab, 2 runs (68 atoms): 31 to 399 s each on 16 vCPUs (AMD EPYC).", "RPBE points that relax a cluster, with the search for lower states, in the DFT code, 2 runs (69 atoms): 338 to 893 s each on 16 vCPUs (AMD EPYC, Intel Xeon).", "PBEsol relaxation of a clean slab, 2 runs (68 atoms): 29 to 449 s each on 16 vCPUs (AMD EPYC).", "PBEsol points that relax a cluster, with the search for lower states, in the DFT code, 2 runs (69 atoms): 561 to 909 s each on 16 vCPUs (Intel Xeon).", "r²SCAN+rVV10 single point of a clean slab, with the search for lower states, in the DFT code (68 atoms): 1,071 s on 16 vCPUs (AMD EPYC).", "r²SCAN+rVV10 states of a free atom in the DFT code (1 atoms): 58 s on 8 vCPUs (AMD EPYC).", "RPBE single point of a clean slab, with the search for lower states, in the DFT code (68 atoms): 249 s on 16 vCPUs (AMD EPYC).", "RPBE states of a free atom in the DFT code (1 atoms): 24 s on 8 vCPUs (Intel Xeon).", "PBEsol single point of a clean slab, with the search for lower states, in the DFT code (68 atoms): 247 s on 16 vCPUs (AMD EPYC).", "PBEsol states of a free atom in the DFT code (1 atoms): 46 s on 8 vCPUs (Intel Xeon)."]}